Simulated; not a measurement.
{"formula": "MgGa2Te4", "space_group": "R-3m", "property": "orbital make-up of the electronic states", "method": {"name": "r²SCAN+rVV10, with Löwdin's projections of the states", "program": "our DFT code", "known_error": "In our tests on 61 crystals, our DFT code and VASP agreed within 0.05 eV on a centre and 1 point on a share nine times in ten, but another choice of orbitals often changes a share by 10 to 60% of itself, and typically moves a centre by 0.1 eV, or by 0.3 for an early metal's d and 0.7 for a metal's p."}, "notes": ["Our DFT code projects the states on free atoms' orbitals, made orthogonal by Löwdin's method, and our own script averages over energy, so counts and shares are approximate.", "A shell's centre is the mean energy of the middle 80% of its filled states, over all its element's atoms, and its marks are the means around their 10% and 90% points. Its count includes its share of the bonds, so a formally empty shell has one too.", "Energies are from the valence-band top, and states are counted down to −17 eV. A shell may have gaps between its marks, so its centre is a mean and needn't be a level. Weight in a distant band can pull a mark far out, and the centre too.", "The shares of the highest filled and the lowest empty state are means over any states that are degenerate with them. Those within 0.3 eV can differ, since a flatter band nearby can outweigh that state.", "The rest of the states lies in shells that aren't named, such as most elements' outer s, or in no orbital, as between the atoms. Most metals' empty p shells aren't projected on, so their neighbours' counts and shares take in part of that weight.", "These states are calculated without spin–orbit coupling, which would split Te 5p, and could mix or swap the make-up of the band edges.", "The remaining notes are on the crystal's structure and ground state.", "With spin–orbit coupling a gap in r²SCAN+rVV10 is usually too narrow, so it needn't be nearer the real one than the gap without."], "caution": "The crystal's structure or ground state is in some doubt; see the notes after the results.", "values": {"filled_shells": {"Ga 4s": {"electrons_per_atom": 1.2, "centre_eV": -7.41, "lower_mark_eV": -12.2, "upper_mark_eV": -4.8}, "Ga 4p": {"electrons_per_atom": 1.8, "centre_eV": null, "lower_mark_eV": null, "upper_mark_eV": -2.1}, "Te 5s": {"electrons_per_atom": 1.7, "centre_eV": -11.21, "lower_mark_eV": -12.4, "upper_mark_eV": -7.4}, "Te 5p": {"electrons_per_atom": 4.5, "centre_eV": -2.61, "lower_mark_eV": -5.4, "upper_mark_eV": -0.8}}, "shares_within_0.3_eV_of_the_valence_band_top_percent": {"Te 5p": 96, "Ga 4p": 2, "the rest": 2}, "shares_within_0.3_eV_of_the_conduction_band_bottom_percent": {"Ga 4s": 38, "Te 5p": 32, "Te 5s": 14, "Ga 4p": 12, "the rest": 5}, "shares_of_the_highest_filled_state_percent": {"Te 5p": 96, "Ga 4p": 2, "the rest": 2}, "shares_of_the_lowest_empty_state_percent": {"Ga 4s": 43, "Te 5p": 21, "Te 5s": 21, "Ga 4p": 12, "the rest": 3}}, "structure": {"cell": {"a": 4.217, "c": 41.854}, "sites": [["Mg", "3a", 0, 0, 0], ["Ga", "6c", 0, 0, 0.2365], ["Te", "6c", 0, 0, 0.1251], ["Te", "6c", 0, 0, 0.2969]], "relaxed_in": "r²SCAN+rVV10", "starting_structure": "a guess, made by putting other elements into a known structure and scaling its cell"}, "ground_state": {"method": "r²SCAN+rVV10", "program": "our DFT code", "energy_above_hull_meV_per_atom": 27, "magnetic_order": "none"}, "notes_on_the_results": {"notes": ["Part of Ga 4p lies far down, among the s bands, which pull its lower mark down to −11.7 eV, and can pull its centre too, which comes out at −5.11 eV, so neither is given as a value.", "The remaining notes are on the crystal's structure and ground state.", "The crystal lies 27 meV per atom above another structure of this formula, one built by analogy with a form of ZnGa₂Te₄, in space group I-4.", "In r²SCAN+rVV10, a gap as narrow as this crystal's is often half the real one, or less."]}, "run_times": {"this_property": ["Our DFT code, r²SCAN+rVV10 single point with density of states (7 atoms, 8×8×8 k-mesh, 15×15×15 k-mesh for the density of states): 27 s on 16 vCPUs (AMD EPYC)."]}}